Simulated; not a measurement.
{"subject": "Segregation of Br to the Σ5 (210)[001] symmetric tilt boundary of Mo (bcc)", "series": ["Guests at the Σ5 (210)[001] symmetric tilt boundary of Mo (bcc), in which the guest changes", "Br at the grain boundaries of Mo (bcc), in which the boundary changes", "Br at the Σ5 (210)[001] symmetric tilt boundary of bcc metals, in which the host changes"], "method": "Plane-wave PAW r²SCAN, at a cutoff of 450 eV, with no spin–orbit coupling, zero-point energy or entropy. The periodic cell has 146 sites and one guest for every 0.89 nm² of the boundary, 7.0 Å from its images. Its size is fixed, and its second boundary, whose atoms are held, is 13.1 Å away. The learned potential PET-MAD proposed forms at the boundary from 38 starts. r²SCAN relaxed 8 of those forms, mostly the likeliest to be lowest. The perfect crystal, in a cell of 128 sites, was searched likewise. The starts had the guest both on sites and in holes, and an atom that it replaces goes to the perfect crystal. A guest beside a vacancy wasn't tried, and a large one may lie lower there. Relaxations ran to 0.015 eV/Å, looser than the program's default, on 4 k-points with a Gaussian smearing of 0.25 eV. Each energy is a single point on 24 k-points, at a smearing of 0.15 eV, with a search for lower electronic states, extrapolated to no smearing. In those the program solves a few k-points and interpolates to the rest, which isn't its default, and the search's trials take a coarser mesh. The other cells' meshes are about as dense. The other methods are such single points on r²SCAN's lowest structures, scaled to their own volume of Mo: PBEsol (300 eV, lengths × 0.9932) and RPBE (300 eV, lengths × 1.008). Neighbours are an element's atoms up to 1.25 times as far as its nearest. A segregation energy is a form's energy less that of the guest's lowest form in the perfect crystal, so a negative one means that the boundary binds it. Whether the guest would dissolve or precipitate isn't tested.", "known_errors": "In our tests on 14 cases in metals, twice the area moved the lowest segregation energy by 0.04 eV on average (6% of the mean size, and at most 0.20 eV), and the change in the work of separation by 0.05 eV on average (5% of the mean size, and at most 0.39 eV). Harder searches on other potentials found a form over 0.05 eV lower, in the bulk or at the boundary, in none of 40 random cases, and on the faces in 1 of 40.", "lab_check": "This sort missed its lab check, of segregation energies in metals. Differences between guests' enthalpies in one metal were off by 0.43 eV, or 139% of their measured size. The median of three of our higher-energy boundaries stood for a polycrystal. Ours is the lowest site's energy at 0 K, while a measurement is made hot, and averages over many sites.", "clean_boundary": {"method": "r²SCAN", "crystal": "bcc", "sigma": 5, "disorientation_deg": 36.87, "energy_J_m2": 2.16, "excess_volume_A": 0.24, "work_of_separation_J_m2": 4.6, "roomiest_hole_radius_A": 2.07, "roomiest_hole_radius_in_the_bulk_A": 1.76, "repeat_in_coincidence_cells": 4, "found_by": "A search of 8,089 trials on interatomic potentials, ranked by the learned PET-MAD, varied the grains' slide, the boundary's number of atoms and its repeat, at the crystal's composition. r²SCAN relaxed the lowest candidates, and this is the lowest of those that ended soundly, or the simplest that ties with it. Another form lies within 3% of its energy."}, "in_the_perfect_crystal": [{"form": "in place of Mo", "r²SCAN": {"site_without_the_guest": {"neighbours": "14 Mo at a mean 2.91 Å", "Voronoi_volume_A3": 15.6}, "guest_to_neighbours_A": {"Mo": [2.75, 2.75, 2.75, 2.75, 2.75, 2.75, 2.76, 2.76, 3.2, 3.2, 3.2, 3.2, 3.2, 3.2]}, "guest_Voronoi_volume_A3": 16.1, "largest_move_of_the_host_A": 0.05, "guest_Bader_charge_e": -0.71}}], "at_the_boundary": [{"form": "in place of Mo, on the plane", "such_places_per_nm2": 1.13, "r²SCAN": {"site_without_the_guest": {"neighbours": "8 Mo at a mean 2.70 Å", "Voronoi_volume_A3": 16.4}, "guest_off_that_site_A": 0.7, "guest_to_neighbours_A": {"Mo": [2.53, 2.53, 2.58, 2.58, 2.61, 2.61]}, "guest_Voronoi_volume_A3": 17.0, "largest_move_of_the_host_A": 0.22, "guest_Bader_charge_e": -0.75, "segregation_energy_eV": -2.13}}, {"form": "in place of Mo, on the plane", "such_places_per_nm2": 2.25, "r²SCAN": {"site_without_the_guest": {"neighbours": "9 Mo at a mean 2.73 Å", "Voronoi_volume_A3": 15.8}, "guest_off_that_site_A": 1.06, "guest_to_neighbours_A": {"Mo": [2.52, 2.53, 2.57, 2.58, 2.6, 2.61]}, "guest_Voronoi_volume_A3": 17.0, "largest_move_of_the_host_A": 0.82, "guest_Bader_charge_e": -0.75, "segregation_energy_eV": -2.1}}, {"form": "in place of Mo, on the plane", "such_places_per_nm2": 2.25, "r²SCAN": {"site_without_the_guest": {"neighbours": "9 Mo at a mean 2.75 Å", "Voronoi_volume_A3": 16.4}, "guest_off_that_site_A": 0.83, "guest_to_neighbours_A": {"Mo": [2.52, 2.54, 2.58, 2.58, 2.61, 2.61]}, "guest_Voronoi_volume_A3": 17.1, "largest_move_of_the_host_A": 0.46, "guest_Bader_charge_e": -0.74, "segregation_energy_eV": -2.08}}, {"form": "in place of Mo, 0.7 Å from the plane (the roomiest site)", "such_places_per_nm2": 2.25, "r²SCAN": {"site_without_the_guest": {"neighbours": "15 Mo at a mean 3.06 Å", "Voronoi_volume_A3": 18.1}, "guest_off_that_site_A": 0.78, "guest_to_neighbours_A": {"Mo": [2.59, 2.6, 2.66, 2.69, 2.72, 2.84]}, "guest_Voronoi_volume_A3": 18.4, "largest_move_of_the_host_A": 1.19, "guest_Bader_charge_e": -0.67, "segregation_energy_eV": -1.29}}, {"form": "interstitial, 0.5 Å from the plane", "such_places_per_nm2": 2.25, "r²SCAN": {"nearest_site_of_the_clean_cell_A": 1.86, "guest_to_neighbours_A": {"Mo": [2.4, 2.4, 2.45, 2.52, 2.54, 2.77]}, "guest_Voronoi_volume_A3": 15.6, "largest_move_of_the_host_A": 0.54, "guest_Bader_charge_e": -0.77, "segregation_energy_eV": -0.93}}, {"form": "interstitial, 0.5 Å from the plane", "such_places_per_nm2": 2.25, "r²SCAN": {"nearest_site_of_the_clean_cell_A": 1.87, "guest_to_neighbours_A": {"Mo": [2.4, 2.4, 2.45, 2.52, 2.54, 2.77]}, "guest_Voronoi_volume_A3": 15.7, "largest_move_of_the_host_A": 0.66, "guest_Bader_charge_e": -0.77, "segregation_energy_eV": -0.91}}, {"form": "in place of Mo, 2.3 Å from the plane (the tightest site)", "such_places_per_nm2": 2.25, "r²SCAN": {"site_without_the_guest": {"neighbours": "13 Mo at a mean 2.85 Å", "Voronoi_volume_A3": 15.2}, "guest_off_that_site_A": 0.63, "guest_to_neighbours_A": {"Mo": [2.6, 2.61, 2.62, 2.64, 2.65, 2.67, 2.71]}, "guest_Voronoi_volume_A3": 16.4, "largest_move_of_the_host_A": 0.35, "guest_Bader_charge_e": -0.73, "segregation_energy_eV": -0.68}}], "lowest_form": {"segregation_energy_eV": {"r²SCAN": -2.13, "PBEsol": -1.69, "RPBE": -1.8}, "agreement": "The methods agree on the sign. In r²SCAN, PBEsol and RPBE the boundary binds the guest. They span 0.44 eV, or 21% of the largest."}, "cohesion": {"method": "The cell is parted at the weakest cut that was found for the clean boundary (others may be as weak) by 13 Å of vacuum, with a dipole correction, and relaxed. The change in the work of separation is the guest's energy on the faces less that in its lowest form at the boundary (Rice and Wang's measure), so a positive one strengthens it and a negative one embrittles it. This is ideal brittle parting, with no plasticity, and it matters only as far as the guest gathers there. r²SCAN relaxed 6 of the potential's forms on the faces. Some places that would also draw an added Mo atom out of the perfect crystal aren't counted for an added guest.", "lab_check": "This sort passed its lab check, of the sign of a guest's effect on cohesion in metals. Most of those measurements are loose, and the size of the change is unchecked.", "with_the_guest_in_its_lowest_form_on_or_just_under_either_face": {"form": "1.2 Å beyond the outermost plane of a face, with one Mo site left empty 3.1 Å away", "r²SCAN": {"site_without_the_guest": {"neighbours": "7 Mo at a mean 2.77 Å"}, "guest_off_that_site_A": 3.15, "guest_to_neighbours_A": {"Mo": [2.64, 2.64, 2.77]}, "largest_move_of_the_host_A": 0.09, "guest_Bader_charge_e": -0.6, "change_in_work_function_eV": -0.19, "segregation_energy_eV": -6.91}, "change_in_work_of_separation_eV_per_guest": {"r²SCAN": -4.78, "PBEsol": -4.4, "RPBE": -4.63}, "at_this_coverage": {"r²SCAN": {"J_m2": -0.86, "percent_of_the_clean_work": -18.8}}, "agreement": "The methods agree on the sign. In r²SCAN, PBEsol and RPBE it lowers the work of separation of the boundary. They span 0.38 eV, or 8% of the largest."}, "with_the_guest_left_where_that_cut_finds_it": {"form": "0.6 Å beyond the outermost plane of a face, with one Mo site left empty 2.4 Å away", "r²SCAN": {"site_without_the_guest": {"neighbours": "6 Mo at a mean 2.73 Å"}, "guest_off_that_site_A": 2.37, "guest_to_neighbours_A": {"Mo": [2.67, 2.75, 2.75]}, "largest_move_of_the_host_A": 0.13, "guest_Bader_charge_e": -0.59, "change_in_work_function_eV": -0.06, "segregation_energy_eV": -6.31}, "change_in_work_of_separation_eV_per_guest": {"r²SCAN": -4.18, "PBEsol": -3.88, "RPBE": -4.05}, "at_this_coverage": {"r²SCAN": {"J_m2": -0.75, "percent_of_the_clean_work": -16.4}}, "agreement": "The methods agree on the sign. In r²SCAN, PBEsol and RPBE it lowers the work of this parting, which isn't the easiest. They span 0.30 eV, or 7% of the largest."}}, "structure": {"about": "The lowest form at the boundary, relaxed in r²SCAN, in Å, from the guest outwards. The boundary is normal to z.", "cell": [[12.603, 0.0, 0.0], [0.0, 7.045, 0.0], [0.0, 0.0, 26.192]], "atoms": "Br 0.00 0.00 0.00; Mo 0.88 1.74 -1.60; Mo -0.91 1.74 1.60; Mo 2.39 -0.92 0.32; Mo -2.40 -0.91 -0.31; Mo -0.72 -0.43 -2.47; Mo 0.70 -0.43 2.47; Mo 2.32 1.72 1.57; Mo -2.35 1.72 -1.56; Mo 2.54 -0.44 -2.32; Mo -2.56 -0.44 2.33; Mo 0.76 -3.26 1.05; Mo -0.78 -3.26 -1.05; Mo 0.84 -2.52 -3.07; Mo -0.87 -2.53 3.07; Mo 2.38 -3.17 -1.03; Mo -2.41 -3.17 1.03; Mo 0.71 2.39 3.75; Mo -0.73 2.39 -3.75; Mo 3.97 1.61 -1.42; Mo 0.85 0.29 -4.44; Mo -0.87 0.29 4.44; Mo -4.00 1.61 1.42; Mo 3.84 -0.41 2.44; Mo -3.86 -0.41 -2.43; Mo 2.29 -2.53 3.10; Mo -2.31 -2.53 -3.10; Mo 2.43 2.37 -3.70; Mo 2.28 0.29 4.47; Mo -2.31 0.29 -4.46; Mo -2.46 2.37 3.70; Mo 5.00 -0.78 0.09; Mo -5.01 -0.79 -0.09; Mo 3.88 -3.24 1.06; Mo -3.91 -3.24 -1.05; Mo -0.73 -1.84 -5.18; Mo 0.71 -1.84 5.19; Mo 4.02 -2.55 -3.04; Mo -4.04 -2.55 3.05; Mo 3.85 2.37 3.74; Mo -3.88 2.37 -3.74; Mo 5.49 1.64 1.47; Mo -5.51 1.64 -1.46; Mo 3.99 0.28 -4.41; Mo 2.42 -1.84 -5.13; Mo -4.02 0.28 4.41; Mo -2.44 -1.85 5.14; Mo 5.64 -0.42 -2.37; Mo -5.67 -0.42 2.37; Mo 5.57 -3.19 -1.03; Mo -5.60 -3.19 1.04; Mo 0.83 3.10 -5.84; Mo -0.86 3.10 5.85; Mo -0.74 0.99 -6.57; Mo 0.72 0.99 6.57; Mo 5.41 -2.55 3.08; Mo 3.86 -1.85 5.19; Mo -3.88 -1.85 -5.19; Mo -5.44 -2.55 -3.07; Mo 2.41 0.98 -6.52; Mo 2.29 3.09 5.87; Mo -2.32 3.09 -5.87; Mo 5.43 0.29 4.45; Mo -2.43 0.98 6.53; Mo -5.46 0.29 -4.44; Mo 5.57 2.37 -3.71; Mo -5.60 2.36 3.71; Mo 0.83 -1.12 -7.26; Mo -0.85 -1.12 7.27; Mo 3.87 0.99 6.59; Mo 3.99 3.09 -5.83; Mo -3.89 0.99 -6.59; Mo -4.02 3.09 5.83; Mo 2.30 -1.12 7.29; Mo -2.32 -1.12 -7.28; Mo 5.57 -1.85 -5.14; Mo -5.60 -1.85 5.15; Mo 3.98 -1.12 -7.24; Mo -4.00 -1.12 7.24; Mo 5.44 3.09 5.85; Mo -5.46 3.09 -5.85; Mo -0.75 -3.23 -7.96; Mo 0.73 -3.23 7.97; Mo 5.56 0.98 -6.54; Mo -5.59 0.98 6.54; Mo 0.81 1.68 -8.66; Mo -0.84 1.68 8.66; Mo 2.40 -3.22 -7.91; Mo -2.43 -3.23 7.91; Mo 2.31 1.68 8.70; Mo -2.34 1.68 -8.70; Mo 5.45 -1.13 7.28; Mo -5.47 -1.13 -7.27; Mo -0.76 -0.40 -9.40; Mo 0.74 -0.40 9.40; Mo 3.88 -3.23 7.99; Mo -3.90 -3.23 -7.98; Mo 3.97 1.68 -8.64; Mo 2.39 -0.41 -9.36; Mo -4.00 1.68 8.64; Mo -2.41 -0.41 9.36; Mo 5.55 -3.23 -7.92; Mo 3.88 -0.40 9.44; Mo -3.91 -0.40 -9.43; Mo -5.58 -3.23 7.93; Mo 0.83 -2.53 -10.03; Mo 5.45 1.67 8.68; Mo -0.85 -2.53 10.04; Mo -5.47 1.67 -8.67; Mo -2.33 -2.54 -10.07; Mo 2.31 -2.54 10.07; Mo 5.55 -0.41 -9.37; Mo -5.57 -0.41 9.38; Mo -0.72 2.39 -10.73; Mo 0.69 2.39 10.73; Mo 3.95 -2.53 -10.01; Mo -3.97 -2.54 10.01; Mo 2.38 2.37 -10.61; Mo -2.41 2.37 10.62; Mo 0.76 0.31 -11.62; Mo -0.79 0.31 11.62; Mo 5.48 -2.54 10.06; Mo -5.51 -2.54 -10.05; Mo 3.90 2.40 10.82; Mo -3.93 2.40 -10.82; Mo -2.38 0.37 -11.69; Mo 2.36 0.37 11.69; Mo 5.52 2.38 -10.64; Mo -0.76 -1.88 -12.06; Mo 0.73 -1.88 12.06; Mo -5.54 2.38 10.65; Mo 3.96 0.28 -11.59; Mo -3.99 0.28 11.59; Mo 2.37 -1.84 -12.05; Mo -2.40 -1.84 12.05; Mo 3.93 -1.91 12.09; Mo -3.95 -1.91 -12.08; Mo 5.45 0.34 11.66; Mo -5.48 0.34 -11.66; Mo 1.24 2.75 -12.96; Mo -1.26 2.75 12.97; Mo 5.48 -1.88 -12.05; Mo -5.51 -1.88 12.06; Mo 3.80 2.75 -12.80; Mo -3.83 2.75 12.81; Mo 6.29 2.66 -13.09"}, "run_times": ["relaxations with the learned potential PET-MAD, which propose the guest's sites, 3 runs (128 to 146 atoms): 70 to 202 s each on 16 vCPUs (AMD EPYC, Intel Xeon).", "r²SCAN relaxation, 20 runs (128 to 147 atoms): 177 to 1,934 s each on 8 vCPUs (AMD EPYC, AMD EPYC 9755, Intel Xeon, Intel Xeon 6975P-C).", "r²SCAN single point, with a search for lower electronic states, in the DFT code, 2 runs (128 atoms): 331 to 340 s each on 16 vCPUs (AMD EPYC).", "PBEsol stresses of the perfect crystal, for its lattice, in the DFT code (1 atoms): 5 s on 16 vCPUs (AMD EPYC).", "PBEsol single point, with a search for lower electronic states, in the DFT code, 2 runs (128 atoms): 144 to 150 s each on 16 vCPUs (AMD EPYC).", "RPBE stresses of the perfect crystal, for its lattice, in the DFT code (1 atoms): 4 s on 16 vCPUs (AMD EPYC).", "RPBE single point, with a search for lower electronic states, in the DFT code, 2 runs (128 atoms): 100 to 150 s each on 16 vCPUs (AMD EPYC).", "r²SCAN single point, with a search for lower electronic states, in the DFT code (146 atoms): 43 s on one H200.", "r²SCAN single point, with a search for lower electronic states, in the DFT code, 11 runs (146 to 147 atoms): 42 to 88 s each on one H100.", "PBEsol single point, with a search for lower electronic states, in the DFT code, 3 runs (146 atoms): 24 to 36 s each on one H100.", "PBEsol single point, with a search for lower electronic states, in the DFT code, 2 runs (146 atoms): 21 to 32 s each on one H200.", "RPBE single point, with a search for lower electronic states, in the DFT code, 3 runs (146 atoms): 22 to 34 s each on one H100.", "RPBE single point, with a search for lower electronic states, in the DFT code, 2 runs (146 atoms): 25 to 26 s each on one H200.", "r²SCAN relaxation (146 atoms): 13 s on one H200.", "r²SCAN relaxation, 8 runs (146 to 147 atoms): 17 to 31 s each on one H100."]}